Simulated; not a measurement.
{"formula": "BaAlSi", "space_group": "P6_3/mmc", "property": "Bader charges", "method": {"name": "r²SCAN, with Bader's analysis of the density", "program": "our DFT code", "known_error": "In our tests on over 100 crystals, our DFT code's and VASP's mean charges of an element differed by 0.01 e in the median, and by about 0.3 e at most, in perchlorates, where our DFT code's match a calculation with all the electrons."}, "notes": ["A Bader charge is not an oxidation state: in a salt it's usually smaller, and in an alloy it also counts how the atoms share the space.", "Our own script averages the atoms' charges, and gives any maximum of the density on a bond between two like atoms of a non-metal or metalloid to those atoms.", "Electrons between the atoms, as in an electride, count as an atom's unless the density has a maximum there."], "structure": {"cell": {"a": 4.304, "c": 31.264}, "sites": [["Ba", "2a", 0, 0, 0], ["Ba", "4e", 0, 0, 0.1667], ["Al", "2c", "1/3", "2/3", 0.25], ["Al", "4f", "1/3", "2/3", 0.0836], ["Si", "2d", "1/3", "2/3", 0.75], ["Si", "4f", "1/3", "2/3", 0.583]], "relaxed_in": "r²SCAN", "starting_structure": "a guess, made by putting other elements into another crystal's structure, and relaxing or resizing it with learned potentials"}, "values": {"mean_charges_e": {"Ba": 1.16, "Al": 1.14, "Si": -2.3}, "mean_basin_volumes_Å3": {"Ba": 29.4, "Al": 15.7, "Si": 38.6}}, "ground_state": {"method": "r²SCAN", "program": "our DFT code", "energy_above_hull_meV_per_atom": 0, "magnetic_order": "none"}, "run_times": {"this_property": ["Our DFT code, r²SCAN single point with Bader charges (18 atoms, 288 k-points): 23 s on 16 vCPUs (Intel Xeon)."]}}